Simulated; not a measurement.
{"series": "The 180° wall on (100), with the tetragonal pattern reversed and the polar layers in register, moving so that the threefold oxygens pass through the cations' plane, into the next tetrahedron along c, with Si in place of a cation paired with a vacancy of O, neutral, at (0, 0, 0) and (0.25, −0.25, 0.25) of the non-polar parent's cell, in a supercell of 192 sites", "what_changes": "the crystal", "about": "These values are gathered from the members' own records, and the series may have further members that aren't given here. A pair of members is compared in the methods that have both. The methods disagree on it if two put it in opposite orders, each by more than any stated margin, and it's otherwise too close to tell if one is within that margin. Signs are counted likewise. A percentage is null where the mean size is within the margin. Agreement between methods doesn't show that they're right.", "quantities": [{"quantity": "the defect's binding energy to the wall, in eV", "methods_and_checks": ["Plane-wave PAW DFT at 0 K in the DFT code. The structures are r²SCAN+rVV10's, and the other methods are single points on those, scaled to their own lattices. No measured binding energy was found. In cells of 1.5 to 2.25 times the area, those of 54 cases in wurtzites changed on average by 7% of their mean size (one more took another form), three in PbTiO₃ by 27% and nine in HfO₂ by 23%."], "members": [{"member": "HfO₂", "note": "Deep in B the defect shifted 1 of the rows beside it by over a third of a reversal. The defect's own distortion blurs where the wall lies, so the wall's places are only numbered, as the bands join them. A wall can slide as it relaxes, and several starts can end as one, so the numbered places needn't be those where it was put, nor evenly spaced. At its lowest place the wall is partway through a step. Holding it there costs more for a larger area, so the binding depends on the defects' spacing.", "r²SCAN+rVV10": 0.631, "r²SCAN": 0.642, "PBEsol": 0.736, "LDA": 0.701, "HSE06": 0.614}, {"member": "Hf₀.₅Zr₀.₅O₂ (ordered, in planes that alternate along c)", "note": "Deep in A the defect shifted 1 of the rows beside it by over a third of a reversal. Deep in B the defect shifted 1 of the rows beside it by over a third of a reversal. The defect's own distortion blurs where the wall lies, so the wall's places are only numbered, as the bands join them. A wall can slide as it relaxes, and several starts can end as one, so the numbered places needn't be those where it was put, nor evenly spaced.", "r²SCAN+rVV10": 0.192, "r²SCAN": 0.209, "PBEsol": 0.36, "LDA": 0.29, "HSE06": 0.243}], "agreement": {"margin": 0.02, "all methods": {"on_each_member's_sign": {"agree": 2, "disagree": 0}, "on_each_pair's_order": {"agree": 1, "disagree": 0}}, "r²SCAN against r²SCAN+rVV10": {"on_each_member's_sign": {"agree": 2, "disagree": 0}, "on_each_pair's_order": {"agree": 1, "disagree": 0}, "mean_difference": 0.014, "mean_absolute_difference_as_percent_of_the_mean_size": 3.4, "mean_absolute_difference_in_changes_between_members_as_percent_of_their_mean_size": 1.4}, "PBEsol against r²SCAN+rVV10": {"on_each_member's_sign": {"agree": 2, "disagree": 0}, "on_each_pair's_order": {"agree": 1, "disagree": 0}, "mean_difference": 0.136, "mean_absolute_difference_as_percent_of_the_mean_size": 33.2, "mean_absolute_difference_in_changes_between_members_as_percent_of_their_mean_size": 14.4}, "LDA against r²SCAN+rVV10": {"on_each_member's_sign": {"agree": 2, "disagree": 0}, "on_each_pair's_order": {"agree": 1, "disagree": 0}, "mean_difference": 0.084, "mean_absolute_difference_as_percent_of_the_mean_size": 20.4, "mean_absolute_difference_in_changes_between_members_as_percent_of_their_mean_size": 6.4}, "HSE06 against r²SCAN+rVV10": {"on_each_member's_sign": {"agree": 2, "disagree": 0}, "on_each_pair's_order": {"agree": 1, "disagree": 0}, "mean_difference": 0.017, "mean_absolute_difference_as_percent_of_the_mean_size": 8.3, "mean_absolute_difference_in_changes_between_members_as_percent_of_their_mean_size": 15.5}}}, {"quantity": "the highest climb to pass the defect, in the harder direction, less the clean wall's barrier, in eV", "methods_and_checks": ["Plane-wave PAW DFT at 0 K in the DFT code. The structures are r²SCAN+rVV10's, and the other methods are single points on those, scaled to their own lattices. These barriers are for a periodic cell, and none has been checked against a measurement. In AlN eight defects' effects on one changed by 100% of their mean size, on average, in a cell of twice the area."], "members": [{"member": "HfO₂", "note": "Deep in B the defect shifted 1 of the rows beside it by over a third of a reversal. The defect's own distortion blurs where the wall lies, so the wall's places are only numbered, as the bands join them. A wall can slide as it relaxes, and several starts can end as one, so the numbered places needn't be those where it was put, nor evenly spaced. At its lowest place the wall is partway through a step. Holding it there costs more for a larger area, so the binding depends on the defects' spacing. Band 2 has a well on its way. Between its images the highest climbs, upwards and downwards, are 0.32 and 0.63 eV in r²SCAN+rVV10, while the other values count only its top and its ends. Switching carries one part of the defect along, and a wall that leaves it behind wasn't calculated.", "r²SCAN+rVV10": 1.286, "r²SCAN": 1.364, "PBEsol": 1.194, "LDA": 1.141, "HSE06": 1.413}, {"member": "Hf₀.₅Zr₀.₅O₂ (ordered, in planes that alternate along c)", "note": "Deep in A the defect shifted 1 of the rows beside it by over a third of a reversal. Deep in B the defect shifted 1 of the rows beside it by over a third of a reversal. The defect's own distortion blurs where the wall lies, so the wall's places are only numbered, as the bands join them. A wall can slide as it relaxes, and several starts can end as one, so the numbered places needn't be those where it was put, nor evenly spaced. Switching carries one part of the defect along, and a wall that leaves it behind wasn't calculated.", "r²SCAN": 1.337, "PBEsol": 1.145, "LDA": 1.054, "HSE06": 1.419}]}]}